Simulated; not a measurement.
{"formula": "Ga4GeS7", "space_group": "Pc", "property": "Bader charges", "method": {"name": "r²SCAN, with Bader's analysis of the density", "program": "our DFT code", "known_error": "In our tests on over 100 crystals, our DFT code's and VASP's mean charges of an element differed by 0.01 e in the median, and by about 0.3 e at most, in perchlorates, where our DFT code's match a calculation with all the electrons."}, "notes": ["A Bader charge is not an oxidation state: in a salt it's usually smaller, and in an alloy it also counts how the atoms share the space.", "Our own script averages the atoms' charges, and gives any maximum of the density on a bond between two like atoms of a non-metal or metalloid to those atoms.", "The remaining notes are on the crystal's structure and ground state.", "The gap in r²SCAN is typically 20 to 30% too narrow, by our tests."], "values": {"mean_charges_e": {"Ga": 1.31, "Ge": 0.91, "S": -0.88}, "mean_basin_volumes_Å3": {"Ga": 12.5, "Ge": 24.7, "S": 28.5}}, "structure": {"cell": {"a": 7.221, "b": 6.451, "c": 12.467, "beta": 107.14}, "sites": [["Ga", "2a", 0, 0.0748, 0], ["Ga", "2a", 0.2566, 0.4228, 0.5094], ["Ga", "2a", 0.3794, 0.2497, 0.2459], ["Ga", "2a", 0.5153, 0.0823, 0.0035], ["Ge", "2a", 0.8726, 0.3213, 0.223], ["S", "2a", 0.0976, 0.0572, 0.1937], ["S", "2a", 0.2206, 0.2492, 0.9305], ["S", "2a", 0.3569, 0.4192, 0.6951], ["S", "2a", 0.4866, 0.2566, 0.4415], ["S", "2a", 0.6151, 0.0608, 0.1971], ["S", "2a", 0.7324, 0.2665, 0.95], ["S", "2a", 0.9668, 0.2579, 0.4321]], "relaxed_in": "r²SCAN", "starting_structure": "a guess, made by putting other elements into another crystal's structure, and relaxing or resizing it with learned potentials"}, "ground_state": {"method": "r²SCAN", "program": "our DFT code", "energy_above_hull_meV_per_atom": 7, "magnetic_order": "none"}, "run_times": {"this_property": ["Our DFT code, r²SCAN single point with Bader charges (24 atoms, 72 k-points): 29 s on 16 vCPUs (AMD EPYC)."]}}